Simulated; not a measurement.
{"material": "P6₃/mmc Na₃As(0001) on P-3m1 CaCd₂As₂(0001)", "family": "junctions of semiconductors and insulators", "design": {"substrate": "CaCd2As2", "film": "Na3As", "fit": 1}, "method": "One abrupt interface between two stoichiometric slabs in vacuum, at 0 K, with the film strained to the substrate. Indices are on the axes of each space group's standard setting. Each crystal was relaxed beforehand in r²SCAN+rVV10 in VASP. The learned potential PET-MAD ranked its faces and endings, and with D3 chose the arrangement, and but for magnetic metals and some other magnets set the film's thinning and inner displacements and each slab's far face, which DFT holds as they are. r²SCAN+rVV10 in our DFT code (PAW, 480 eV, dipole correction) relaxed up to 6 Å on each side of the interface, and the same atoms of each slab alone, for up to three pairs of endings. The values are those of the pair with the highest work of separation less the cost of its two cuts, which is the potential's less what the bare slabs gain in DFT. Band edges are those of the unstrained bulk crystals in HSE06, plus any spin–orbit shift from r²SCAN in VASP, lined up by the atoms' potentials in each slab's middle, and followed to the interface along any field there.", "check_against_measurements": {"summary": "The valence offsets were compared with published measurements on 103 pairs, whatever face was measured, and the conduction offsets on 40, many of them derived from measured gaps. They were 0.91 and 0.93 eV off (root mean square). Half of the valence offsets were within 0.38 eV, but 19 missed by over 1 eV, and the worst by 3.9 eV. Sorted afterwards, those with a face that is said to be made neutral by a partly filled plane, or with a warning of a field, did no better than predicting no change, and those with a gap of over 6 eV were about 1.2 eV off. The work and the dipole are unchecked. About a fifth of the library was added after this comparison: most of its magnets, ordered alloys and semimetals, every crystal of over 24 atoms, and those with Pr, Nd or a noble gas.", "properties": {"valence offset": {"bar": "missed, with a mean error in a change of 0.92 eV, against a bar of 0.35 and 1.76 for predicting no change", "least_change_taken_as_resolved": "0.95 eV"}, "conduction offset": {"bar": "missed, with a mean error in a change of 0.70 eV, against a bar of 0.35 and 1.42 for predicting no change", "least_change_taken_as_resolved": "0.95 eV"}}}, "warnings": ["Nothing tests how far the two crystals would react in time, or whether this interface could be grown. Other faces, endings or oxygen contents can give very different values."], "caution": "Some of these results are doubtful; see the notes after them.", "substrate": {"formula": "CaCd2As2", "space_group": "P-3m1", "lattice_lengths_A": [4.398, 4.398, 7.155], "face": "(0001)", "cells_in_the_ending": 1, "outer_planes_before_relaxing": "Cd, As at 0.9 Å, Ca at 2.6 Å", "on_the_relaxed_bare_face": "each element's outermost atom lies at a depth of 0.0 Å for Cd, 0.6 Å for As and 2.4 Å for Ca", "hse06_gap_eV": 0.91, "r2scan_rvv10_gap_without_spin_orbit_coupling_eV": 0.77, "spin_orbit_coupling_included": true, "bare_ionisation_energy_eV": 4.23, "bare_electron_affinity_eV": 3.32}, "film": {"formula": "Na3As", "space_group": "P6_3/mmc", "lattice_lengths_A": [5.011, 5.011, 8.929], "face": "(0001)", "cells_in_the_ending": 1, "outer_planes_before_relaxing": "Na, NaAs at 1.5 Å", "on_the_relaxed_bare_face": "each element's outermost atom lies at a depth of 0.0 Å for Na and 1.4 Å for As", "note": "The lattice lengths are the unstrained crystal's, and the bare levels the strained film's.", "hse06_gap_eV": 0.72, "r2scan_rvv10_gap_without_spin_orbit_coupling_eV": 0.69, "spin_orbit_coupling_included": true, "bare_ionisation_energy_eV": 2.95, "bare_electron_affinity_eV": 2.24}, "fit": "3 cells of Na₃As(0001) on 4 of CaCd₂As₂(0001), with [01-10] along [11-20], in 67.0 Å² and 140 atoms; the film is strained by +1.3% and +1.3% in the plane and −0.3% along its normal", "values": {"valence_offset_eV": -0.75, "conduction_offset_eV": -0.94, "work_of_separation_J_per_m2": 0.83, "shortest_distance_across_A": 2.79, "interface_dipole_eV": -2.02, "alignment": "a broken gap (type III), with the lower conduction edge in Na₃As and the higher valence edge in CaCd₂As₂"}, "standard_errors": {}, "definitions": {"valence_offset_eV": "The film's valence edge less the substrate's.", "conduction_offset_eV": "The film's conduction edge less the substrate's.", "work_of_separation_J_per_m2": "The energy to part the interface into two relaxed slabs, with the film still strained.", "shortest_distance_across_A": "The shortest distance between an atom of the substrate and one of the film.", "interface_dipole_eV": "How far joining raises the film's levels against the substrate's, from where a common vacuum level puts them."}, "search": ["the learned potential PET-MAD, with D3's dispersion, relaxed 32 placings, and has a work of separation of 0.93 J/m² for this one", "CaCd₂As₂ ends, before relaxing and in one cell of its face, in Cd, As at 0.9 Å, Ca at 2.6 Å", "Na₃As ends, before relaxing and in one cell of its face, in Na, NaAs at 1.5 Å"], "other_endings": [], "bonding": "shortest distance across 2.79 Å (Na–As, the film's atom first); contacts within 1.17 times their covalent radii and 0.7 Å of both atoms' shortest: Na–As 6.0 per nm² at 2.79–3.19 Å, As–Cd 4.5 per nm² at 2.85–2.88 Å, Na–Cd 22.4 per nm² at 3.12–3.41 Å", "structure": {"cell_A": [[8.795, 0.0, 0.0], [-4.398, 7.617, 0.0], [0.0, 0.0, 64.0]], "symbols": "Cd As Ca As Cd Cd As Ca As Cd Cd As Ca As Cd Cd As Ca As Cd Cd As Ca As Cd Cd As Ca As Cd Cd As Ca As Cd Cd As Ca As Cd Cd As Ca As Cd Cd As Ca As Cd Cd As Ca As Cd Cd As Ca As Cd Cd As Ca As Cd Cd As Ca As Cd Cd As Ca As Cd Cd As Ca As Cd Na Na As Na Na Na As Na Na Na As Na Na Na As Na Na Na As Na Na Na As Na Na Na As Na Na Na As Na Na Na As Na Na Na As Na Na Na As Na Na Na As Na Na Na As Na Na Na As Na Na Na As Na", "substrate_atoms": 80, "positions_from_the_learned_potential_A": [[2.2, 1.27, 7.69], [-0.0, 2.54, 8.26], [0.0, 0.0, 10.06], [2.2, 1.27, 11.75], [0.0, 2.54, 12.66], [2.2, 1.27, 14.56], [0.0, 2.54, 15.5], [0.0, 0.0, 17.19], [2.2, 1.27, 18.87], [0.0, 2.54, 19.81], [2.2, 1.27, 21.72], [0.0, 2.54, 22.66], [0.0, 0.0, 24.34], [2.2, 1.27, 26.03], [0.0, 2.54, 26.97], [2.2, 1.27, 28.87], [-0.01, 2.53, 29.77], [8.78, 0.0, 31.5], [2.24, 0.98, 33.16], [0.7, 2.66, 34.45], [-0.0, 5.08, 7.69], [-2.2, 6.35, 8.26], [-2.2, 3.81, 10.06], [-0.0, 5.08, 11.75], [-2.2, 6.35, 12.66], [0.0, 5.08, 14.56], [-2.2, 6.35, 15.5], [-2.2, 3.81, 17.19], [0.0, 5.08, 18.87], [-2.2, 6.35, 19.81], [0.0, 5.08, 21.72], [-2.2, 6.35, 22.66], [-2.2, 3.81, 24.34], [0.0, 5.08, 26.03], [-2.2, 6.35, 26.97], [0.0, 5.08, 28.87], [-2.2, 6.35, 29.77], [-2.09, 3.9, 31.47], [0.01, 5.08, 33.49], [-2.43, 5.77, 34.42], [6.59, 1.27, 7.69], [4.39, 2.54, 8.26], [4.4, 0.0, 10.06], [6.6, 1.27, 11.75], [4.4, 2.54, 12.66], [6.6, 1.27, 14.56], [4.4, 2.54, 15.5], [0.0, 7.62, 17.19], [6.6, 1.27, 18.87], [4.4, 2.54, 19.81], [6.6, 1.27, 21.72], [4.4, 2.54, 22.66], [0.0, 7.62, 24.34], [6.6, 1.27, 26.03], [4.4, 2.54, 26.97], [6.6, 1.27, 28.87], [4.39, 2.54, 29.84], [0.04, 7.48, 31.47], [6.78, 1.44, 33.13], [4.38, 2.54, 33.22], [4.4, 5.08, 7.69], [2.19, 6.35, 8.26], [2.2, 3.81, 10.06], [4.4, 5.08, 11.75], [2.2, 6.35, 12.66], [4.4, 5.08, 14.56], [2.2, 6.35, 15.5], [2.2, 3.81, 17.19], [4.4, 5.08, 18.87], [2.2, 6.35, 19.81], [4.4, 5.08, 21.72], [2.2, 6.35, 22.66], [2.2, 3.81, 24.34], [4.4, 5.08, 26.03], [2.2, 6.35, 26.97], [4.4, 5.08, 28.87], [2.2, 6.34, 29.77], [2.06, 3.86, 31.46], [4.13, 5.18, 33.16], [1.8, 6.86, 34.44], [-1.42, 2.59, 56.31], [0.04, 5.12, 54.8], [-2.89, 5.12, 54.89], [-1.43, 2.58, 53.32], [-2.9, 5.12, 51.91], [0.04, 5.12, 50.39], [-1.42, 2.59, 50.39], [-2.89, 5.12, 48.89], [-1.42, 2.59, 47.45], [0.04, 5.12, 45.94], [-2.89, 5.12, 45.94], [-1.43, 2.59, 44.44], [-2.89, 5.12, 43.0], [0.04, 5.12, 41.49], [-1.42, 2.59, 41.49], [-2.86, 5.05, 40.04], [-1.14, 2.45, 38.52], [0.03, 5.09, 36.67], [-2.93, 5.1, 37.13], [6.58, 2.65, 35.64], [2.97, 5.12, 56.31], [0.04, 0.04, 54.8], [5.91, 0.04, 54.89], [2.96, 5.12, 53.32], [5.89, 0.04, 51.91], [0.04, 0.05, 50.39], [2.97, 5.12, 50.39], [5.91, 0.05, 48.89], [2.97, 5.12, 47.45], [0.04, 0.05, 45.94], [5.91, 0.05, 45.94], [2.97, 5.12, 44.44], [5.9, 0.05, 43.0], [0.04, 0.05, 41.49], [2.97, 5.12, 41.49], [5.83, 0.03, 40.04], [2.94, 5.44, 38.53], [0.03, 0.03, 36.39], [5.91, 0.05, 37.13], [3.29, 4.38, 35.7], [2.97, 0.05, 56.31], [4.44, 2.58, 54.8], [1.51, 2.58, 54.89], [2.96, 0.04, 53.32], [1.49, 2.58, 51.91], [4.44, 2.59, 50.39], [2.97, 0.05, 50.39], [1.51, 2.59, 48.89], [2.97, 0.05, 47.45], [4.44, 2.59, 45.94], [1.51, 2.59, 45.94], [2.97, 0.05, 44.44], [1.51, 2.59, 43.0], [4.44, 2.59, 41.49], [2.97, 0.05, 41.49], [1.54, 2.65, 40.05], [-1.67, 7.45, 38.53], [4.44, 2.56, 37.97], [1.52, 2.52, 37.14], [3.41, 0.64, 35.68]], "relaxed_positions_A": [[2.2, 1.27, 7.69], [-0.0, 2.54, 8.26], [0.0, 0.0, 10.06], [2.2, 1.27, 11.75], [0.0, 2.54, 12.66], [2.2, 1.27, 14.56], [0.0, 2.54, 15.5], [0.0, 0.0, 17.19], [2.2, 1.27, 18.87], [0.0, 2.54, 19.81], [2.2, 1.27, 21.72], [0.0, 2.54, 22.66], [0.0, 0.0, 24.34], [2.2, 1.27, 26.03], [0.0, 2.54, 26.97], [2.2, 1.27, 28.87], [-0.0, 2.53, 29.78], [8.79, 0.0, 31.49], [2.22, 0.98, 33.18], [0.69, 2.67, 34.46], [-0.0, 5.08, 7.69], [-2.2, 6.35, 8.26], [-2.2, 3.81, 10.06], [-0.0, 5.08, 11.75], [-2.2, 6.35, 12.66], [0.0, 5.08, 14.56], [-2.2, 6.35, 15.5], [-2.2, 3.81, 17.19], [0.0, 5.08, 18.87], [-2.2, 6.35, 19.81], [0.0, 5.08, 21.72], [-2.2, 6.35, 22.66], [-2.2, 3.81, 24.34], [0.0, 5.08, 26.03], [-2.2, 6.35, 26.97], [0.0, 5.08, 28.87], [-2.19, 6.35, 29.78], [-2.1, 3.9, 31.48], [0.0, 5.09, 33.5], [-2.43, 5.79, 34.42], [6.59, 1.27, 7.69], [4.39, 2.54, 8.26], [4.4, 0.0, 10.06], [6.6, 1.27, 11.75], [4.4, 2.54, 12.66], [6.6, 1.27, 14.56], [4.4, 2.54, 15.5], [0.0, 7.62, 17.19], [6.6, 1.27, 18.87], [4.4, 2.54, 19.81], [6.6, 1.27, 21.72], [4.4, 2.54, 22.66], [0.0, 7.62, 24.34], [6.6, 1.27, 26.03], [4.4, 2.54, 26.97], [6.6, 1.27, 28.87], [4.4, 2.54, 29.86], [0.05, 7.48, 31.48], [6.79, 1.44, 33.14], [4.38, 2.53, 33.24], [4.4, 5.08, 7.69], [2.19, 6.35, 8.26], [2.2, 3.81, 10.06], [4.4, 5.08, 11.75], [2.2, 6.35, 12.66], [4.4, 5.08, 14.56], [2.2, 6.35, 15.5], [2.2, 3.81, 17.19], [4.4, 5.08, 18.87], [2.2, 6.35, 19.81], [4.4, 5.08, 21.72], [2.2, 6.35, 22.66], [2.2, 3.81, 24.34], [4.4, 5.08, 26.03], [2.2, 6.35, 26.97], [4.4, 5.08, 28.87], [2.21, 6.34, 29.77], [2.06, 3.85, 31.46], [4.12, 5.19, 33.18], [1.84, 6.83, 34.43], [-1.43, 2.57, 56.39], [0.04, 5.11, 54.88], [-2.89, 5.11, 54.97], [-1.44, 2.56, 53.4], [-2.91, 5.11, 51.99], [0.04, 5.11, 50.47], [-1.43, 2.57, 50.47], [-2.9, 5.11, 48.97], [-1.43, 2.57, 47.53], [0.03, 5.11, 46.02], [-2.9, 5.11, 46.02], [-1.43, 2.57, 44.51], [-2.9, 5.11, 43.08], [0.04, 5.11, 41.57], [-1.43, 2.57, 41.57], [-2.85, 5.04, 40.08], [-1.15, 2.43, 38.54], [0.03, 5.1, 36.68], [-2.93, 5.11, 37.18], [6.58, 2.67, 35.65], [2.97, 5.11, 56.39], [0.04, 0.03, 54.88], [5.9, 0.03, 54.97], [2.96, 5.1, 53.4], [5.89, 0.03, 51.99], [0.04, 0.03, 50.47], [2.97, 5.11, 50.47], [5.9, 0.03, 48.97], [2.97, 5.11, 47.53], [0.03, 0.03, 46.02], [5.9, 0.03, 46.02], [2.97, 5.11, 44.51], [5.9, 0.03, 43.08], [0.04, 0.03, 41.57], [2.97, 5.11, 41.57], [5.81, 0.02, 40.08], [2.95, 5.43, 38.56], [0.03, 0.03, 36.34], [5.92, 0.05, 37.17], [3.28, 4.38, 35.72], [2.97, 0.03, 56.39], [4.43, 2.57, 54.88], [1.5, 2.57, 54.97], [2.96, 0.03, 53.4], [1.49, 2.57, 51.99], [4.43, 2.57, 50.47], [2.97, 0.03, 50.47], [1.5, 2.57, 48.97], [2.97, 0.03, 47.53], [4.43, 2.57, 46.02], [1.5, 2.57, 46.02], [2.97, 0.03, 44.51], [1.5, 2.57, 43.08], [4.43, 2.57, 41.57], [2.97, 0.03, 41.57], [1.54, 2.65, 40.09], [-1.69, 7.46, 38.55], [4.44, 2.56, 37.97], [1.52, 2.53, 37.18], [3.44, 0.63, 35.68]], "largest_force_eV_per_A": 0.036}, "notes_on_the_results": {"warnings": ["The gap is broken only by edges that were corrected afterwards, with no charge allowed to follow."]}, "run_times": ["structure search with the learned potential PET-MAD and D3 (140 atoms): 117 s on 16 vCPUs (AMD EPYC).", "r²SCAN+rVV10 potentials and edges of a bulk crystal in our DFT code, 2 runs (5 to 8 atoms): 4 to 5 s each on 16 vCPUs (AMD EPYC).", "HSE06 band edges of a bulk crystal in our DFT code, 2 runs (5 to 8 atoms): 8 to 9 s each on 16 vCPUs (AMD EPYC, Intel Xeon).", "r²SCAN+rVV10 relaxation of a slab in our DFT code, 3 runs (60 to 140 atoms): 38 to 419 s each on 16 vCPUs (Intel Xeon).", "r²SCAN+rVV10 single point of a slab in our DFT code, 3 runs (60 to 140 atoms): 67 to 426 s each on 16 vCPUs (Intel Xeon)."]}